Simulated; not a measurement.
{"material": "Ia-3 La₂O₃(110) on P-3m1 CaMg₂As₂(0001)", "family": "junctions of semiconductors and insulators", "design": {"substrate": "CaMg2As2", "film": "La2O3 Ia-3", "fit": 1}, "method": "One abrupt interface between two stoichiometric slabs in vacuum, at 0 K, with the film strained to the substrate. Indices are on the axes of each space group's standard setting. Each crystal was relaxed beforehand in r²SCAN+rVV10 in VASP. The learned potential PET-MAD ranked its faces and endings, and with D3 chose the arrangement, and but for magnetic metals and some other magnets set the film's thinning and inner displacements and each slab's far face, which DFT holds as they are. r²SCAN+rVV10 in our DFT code (PAW, 480 eV, dipole correction) relaxed up to 6 Å on each side of the interface, and the same atoms of each slab alone, for up to three pairs of endings. The values are those of the pair with the highest work of separation less the cost of its two cuts, which is the potential's less what the bare slabs gain in DFT. Band edges are those of the unstrained bulk crystals in HSE06, plus any spin–orbit shift from r²SCAN in VASP, lined up by the atoms' potentials in each slab's middle, and followed to the interface along any field there.", "check_against_measurements": {"summary": "The valence offsets were compared with published measurements on 103 pairs, whatever face was measured, and the conduction offsets on 40, many of them derived from measured gaps. They were 0.91 and 0.93 eV off (root mean square). Half of the valence offsets were within 0.38 eV, but 19 missed by over 1 eV, and the worst by 3.9 eV. Sorted afterwards, those with a face that is said to be made neutral by a partly filled plane, or with a warning of a field, did no better than predicting no change, and those with a gap of over 6 eV were about 1.2 eV off. The work and the dipole are unchecked. About a fifth of the library was added after this comparison: most of its magnets, ordered alloys and semimetals, every crystal of over 24 atoms, and those with Pr, Nd or a noble gas.", "properties": {"valence offset": {"bar": "missed, with a mean error in a change of 0.92 eV, against a bar of 0.35 and 1.76 for predicting no change", "least_change_taken_as_resolved": "0.95 eV"}, "conduction offset": {"bar": "missed, with a mean error in a change of 0.70 eV, against a bar of 0.35 and 1.42 for predicting no change", "least_change_taken_as_resolved": "0.95 eV"}}}, "warnings": ["Only those faces of La₂O₃ that have small cells were tried, so it may have one of lower energy.", "Nothing tests how far the two crystals would react in time, or whether this interface could be grown. Other faces, endings or oxygen contents can give very different values."], "caution": "Some of these results are doubtful; see the notes after them.", "substrate": {"formula": "CaMg2As2", "space_group": "P-3m1", "lattice_lengths_A": [4.335, 4.335, 7.099], "face": "(0001)", "cells_in_the_ending": 1, "outer_planes_before_relaxing": "Mg, As at 0.8 Å, Ca at 2.6 Å", "on_the_relaxed_bare_face": "each element's outermost atom lies at a depth of 0.0 Å for Mg, 0.6 Å for As and 2.5 Å for Ca", "hse06_gap_eV": 1.84, "r2scan_rvv10_gap_without_spin_orbit_coupling_eV": 1.64, "spin_orbit_coupling_included": true, "bare_ionisation_energy_eV": 3.96, "bare_electron_affinity_eV": 2.12}, "film": {"formula": "La2O3", "space_group": "Ia-3", "lattice_lengths_A": [11.335, 11.335, 11.335], "face": "(110)", "cells_in_the_ending": 1, "outer_planes_before_relaxing": "La₃O₄, LaO₂ at 0.4 Å, LaO₃ at 2.0 Å, La₃O₃ at 2.4 Å", "on_the_relaxed_bare_face": "each element's outermost atom lies at a depth of 0.0 Å for La and 0.1 Å for O", "note": "The lattice lengths are the unstrained crystal's, and the bare levels the strained film's.", "hse06_gap_eV": 4.91, "r2scan_rvv10_gap_without_spin_orbit_coupling_eV": 3.78, "spin_orbit_coupling_included": true, "bare_ionisation_energy_eV": 5.06, "bare_electron_affinity_eV": 0.15}, "fit": "2 cells of La₂O₃(110) on 11 of CaMg₂As₂(0001), with [001] along [5-4-10], in 179.1 Å² and 365 atoms; the film is strained by +2.5% and −3.9% in the plane and +0.7% along its normal", "values": {"valence_offset_eV": -3.15, "conduction_offset_eV": -0.08, "work_of_separation_J_per_m2": 1.14, "shortest_distance_across_A": 1.96, "interface_dipole_eV": -2.04, "alignment": "between types I and II, as the two conduction edges are nearly level"}, "standard_errors": {}, "definitions": {"valence_offset_eV": "The film's valence edge less the substrate's.", "conduction_offset_eV": "The film's conduction edge less the substrate's.", "work_of_separation_J_per_m2": "The energy to part the interface into two relaxed slabs, with the film still strained.", "shortest_distance_across_A": "The shortest distance between an atom of the substrate and one of the film.", "interface_dipole_eV": "How far joining raises the film's levels against the substrate's, from where a common vacuum level puts them."}, "search": ["the learned potential PET-MAD, with D3's dispersion, relaxed 32 placings of 2 pairs of endings, and has a work of separation of 1.16 J/m² for this one", "CaMg₂As₂ ends, before relaxing and in one cell of its face, in Mg, As at 0.8 Å, Ca at 2.6 Å", "La₂O₃ ends, before relaxing and in one cell of its face, in La₃O₄, LaO₂ at 0.4 Å, LaO₃ at 2.0 Å, La₃O₃ at 2.4 Å"], "other_endings": ["in the same DFT with La₂O₃ ending in LaO₃, La₃O₃ at 0.4 Å, La₃O₄ at 2.2 Å, LaO₂ at 2.5 Å, which ranks 0.15 J/m² behind: valence offset −2.75 eV, conduction offset +0.32 eV, dipole −1.54 eV and work of separation 0.99 J/m², with a bare ionisation energy of 5.17 eV for La₂O₃ and O–Mg nearest across (its joined cell's furthest atom, of Mg, moved 1.71 Å; less sure, for a rearranged joined cell)"], "bonding": "shortest distance across 1.96 Å (O–Mg, the film's atom first); contacts within 1.17 times their covalent radii and 0.7 Å of both atoms' shortest: O–Mg 6.1 per nm² at 1.96–2.11 Å, La–As 6.1 per nm² at 2.97–3.76 Å, La–Mg 0.6 per nm² at 3.35 Å", "structure": {"cell_A": [[-2.168, 11.264, 0.0], [-15.174, -3.755, 0.0], [0.0, 0.0, 53.76]], "symbols": "Mg As Ca As Mg Mg As Ca As Mg Mg As Ca As Mg Mg As Ca As Mg Mg As Ca As Mg Mg As Ca As Mg Mg As Ca As Mg Mg As Ca As Mg Mg As Ca As Mg Mg As Ca As Mg Mg As Ca As Mg Mg As Ca As Mg Mg As Ca As Mg Mg As Ca As Mg Mg As Ca As Mg Mg As Ca As Mg Mg As Ca As Mg Mg As Ca As Mg Mg As Ca As Mg Mg As Ca As Mg Mg As Ca As Mg Mg As Ca As Mg Mg As Ca As Mg Mg As Ca As Mg Mg As Ca As Mg Mg As Ca As Mg Mg As Ca As Mg Mg As Ca As Mg Mg As Ca As Mg Mg As Ca As Mg Mg As Ca As Mg Mg As Ca As Mg Mg As Ca As Mg O La O O La La O O La O La O O O La La O O O La O La O O La La O O La O La O O O La La O O O La O La O O La La O O La O La O O O La La O O O La O La O O La La O O La O La O O O La La O O O La O La O O La La O O La O La O O O La La O O O La O La O O La La O O La O La O O O La La O O O La O La O O La La O O La O La O O O La La O O O La O La O O La La O O La O La O O O La La O O O La O La O O La La O O La O La O O O La La O O O La O La O O La La O O La O La O O O La La O O O La", "substrate_atoms": 165, "positions_from_the_learned_potential_A": [[-10.84, 1.26, 7.13], [-13.01, 2.51, 7.75], [-13.0, 0.0, 9.59], [-10.84, 1.25, 11.33], [-13.01, 2.5, 12.15], [-10.84, 1.25, 14.05], [-13.01, 2.5, 14.87], [-13.01, -0.0, 16.65], [-10.84, 1.25, 18.43], [-13.01, 2.5, 19.25], [-10.84, 1.25, 21.15], [-13.01, 2.51, 22.06], [-13.03, -0.12, 23.61], [-10.62, 1.51, 25.56], [-12.97, 2.5, 25.29], [-13.01, 5.01, 7.13], [-15.18, 6.26, 7.75], [-15.17, 3.76, 9.59], [-13.01, 5.01, 11.33], [-15.17, 6.26, 12.15], [-13.01, 5.01, 14.05], [-15.17, 6.26, 14.87], [-15.17, 3.75, 16.65], [-13.01, 5.01, 18.43], [-15.17, 6.26, 19.25], [-13.01, 5.01, 21.15], [-15.19, 6.25, 21.95], [-15.46, 3.77, 23.79], [-13.41, 5.04, 25.47], [-15.67, 5.36, 26.98], [-6.51, 1.26, 7.13], [-8.67, 2.51, 7.75], [-8.67, 0.0, 9.59], [-6.5, 1.25, 11.33], [-8.67, 2.5, 12.15], [-6.5, 1.25, 14.05], [-8.67, 2.5, 14.87], [-8.67, 0.0, 16.65], [-6.5, 1.25, 18.43], [-8.67, 2.5, 19.25], [-6.5, 1.25, 21.15], [-8.66, 2.52, 21.93], [-8.67, 0.1, 23.68], [-6.31, 1.32, 25.18], [-8.25, 2.42, 26.4], [-8.67, 5.01, 7.13], [-10.84, 6.26, 7.75], [-10.84, 3.76, 9.59], [-8.67, 5.01, 11.33], [-10.84, 6.26, 12.15], [-8.67, 5.01, 14.05], [-10.84, 6.26, 14.87], [-10.84, 3.75, 16.65], [-8.67, 5.01, 18.43], [-10.84, 6.26, 19.25], [-8.67, 5.01, 21.15], [-10.85, 6.27, 21.96], [-10.69, 3.83, 23.66], [-8.85, 5.03, 25.57], [-11.35, 6.12, 26.47], [-10.84, 8.77, 7.13], [-10.84, -1.25, 7.75], [-13.0, 7.51, 9.59], [-10.84, 8.76, 11.33], [-10.84, -1.25, 12.15], [-10.84, 8.76, 14.05], [-10.84, -1.25, 14.87], [-13.01, 7.51, 16.65], [-10.84, 8.76, 18.43], [-10.84, -1.25, 19.25], [-10.84, 8.76, 21.15], [-10.82, -1.25, 21.96], [-13.06, 7.48, 23.77], [-10.86, 8.68, 25.7], [-10.91, -0.89, 26.28], [-2.17, 1.26, 7.13], [-4.34, 2.51, 7.75], [-4.33, 0.0, 9.59], [-2.17, 1.25, 11.33], [-4.34, 2.5, 12.15], [-2.17, 1.25, 14.05], [-4.34, 2.5, 14.87], [-4.34, 0.0, 16.65], [-2.17, 1.25, 18.43], [-4.34, 2.5, 19.25], [-2.17, 1.25, 21.15], [-4.31, 2.52, 21.95], [-4.27, 0.04, 23.64], [-1.88, 1.26, 25.58], [-4.11, 2.3, 26.41], [-4.34, 5.01, 7.13], [-6.5, 6.26, 7.75], [-6.5, 3.76, 9.59], [-4.34, 5.01, 11.33], [-6.5, 6.26, 12.15], [-4.34, 5.01, 14.05], [-6.5, 6.26, 14.87], [-6.5, 3.75, 16.65], [-4.34, 5.01, 18.43], [-6.5, 6.26, 19.25], [-4.34, 5.01, 21.15], [-6.53, 6.26, 21.96], [-6.43, 3.84, 23.77], [-4.3, 4.86, 25.6], [-8.04, 7.03, 26.91], [-6.51, 8.77, 7.13], [-6.5, -1.25, 7.75], [-8.67, 7.51, 9.59], [-6.5, 8.76, 11.33], [-6.5, -1.25, 12.15], [-6.5, 8.76, 14.05], [-6.5, -1.25, 14.87], [-8.67, 7.51, 16.65], [-6.5, 8.76, 18.43], [-6.5, -1.25, 19.25], [-6.5, 8.76, 21.15], [-6.5, -1.26, 21.98], [-8.73, 7.49, 23.72], [-6.6, 8.76, 25.67], [-6.61, -0.99, 26.16], [-13.01, -2.5, 7.13], [-15.18, -1.25, 7.75], [-15.17, -3.75, 9.59], [-13.01, -2.5, 11.33], [-15.17, -1.25, 12.15], [-13.01, -2.5, 14.05], [-15.17, -1.25, 14.87], [0.0, 0.0, 16.65], [-13.01, -2.5, 18.43], [-15.17, -1.25, 19.25], [-13.01, -2.5, 21.15], [-15.18, -1.26, 21.96], [-17.26, 7.47, 23.84], [-12.89, -2.43, 25.38], [-14.79, -1.01, 26.46], [-15.18, 1.26, 7.13], [-2.17, 6.26, 7.75], [-2.16, 3.76, 9.59], [-15.17, 1.25, 11.33], [-2.17, 6.26, 12.15], [-15.17, 1.25, 14.05], [-2.17, 6.26, 14.87], [-2.17, 3.75, 16.65], [-15.17, 1.25, 18.43], [-2.17, 6.26, 19.25], [-15.17, 1.25, 21.15], [-2.18, 6.24, 21.94], [-2.08, 3.82, 23.9], [-15.18, 1.37, 25.73], [-4.59, 7.21, 26.7], [-2.17, 8.77, 7.13], [-4.34, 10.02, 7.75], [-4.33, 7.51, 9.59], [-2.17, 8.76, 11.33], [-4.34, 10.01, 12.15], [-2.17, 8.76, 14.05], [-4.34, 10.01, 14.87], [-4.34, 7.51, 16.65], [-2.17, 8.76, 18.43], [-4.34, 10.01, 19.25], [-2.17, 8.76, 21.15], [-4.33, 10.0, 21.98], [-4.36, 7.4, 23.6], [-2.5, 8.48, 25.56], [-4.4, 10.04, 26.24], [-4.97, 0.77, 46.63], [-15.04, -0.45, 46.56], [-1.26, 1.44, 46.55], [-2.31, 7.82, 46.47], [-3.44, 2.48, 46.34], [-4.5, 8.16, 46.38], [-6.8, 8.61, 46.31], [-14.12, 7.41, 46.12], [-6.98, 1.73, 46.18], [-1.76, 4.33, 46.01], [-4.61, -0.71, 44.84], [-4.41, 6.64, 44.71], [-14.5, -1.4, 44.56], [-4.46, 9.66, 44.65], [-1.03, 0.51, 44.43], [-8.55, -1.34, 44.56], [-16.39, 6.77, 44.32], [-3.32, 1.38, 44.28], [-6.72, 0.21, 44.36], [-12.5, -2.7, 44.22], [-10.47, 8.29, 42.76], [-4.72, 8.15, 42.68], [-6.91, 9.27, 42.71], [-5.43, 3.3, 42.48], [-7.2, 1.62, 42.44], [-14.81, -0.23, 42.44], [-2.49, 7.47, 42.44], [-1.02, 1.52, 42.19], [-3.2, 2.63, 42.19], [-12.61, -1.21, 42.13], [-8.43, -1.58, 40.69], [-16.38, 6.85, 40.59], [-4.61, 9.35, 40.62], [-6.7, 0.24, 40.54], [-4.74, -1.05, 40.47], [-12.37, -2.9, 40.43], [-3.5, 1.06, 40.37], [-8.62, 8.41, 40.32], [-3.53, 4.18, 40.26], [-1.21, 0.14, 40.21], [-6.06, 6.33, 38.73], [-16.05, 5.29, 38.66], [-8.93, -0.46, 38.63], [-1.12, 1.89, 38.55], [-4.51, 8.21, 38.43], [-3.43, 2.57, 38.43], [-5.73, 3.26, 38.32], [-6.59, 9.37, 38.23], [-8.14, 7.37, 38.2], [-2.96, 10.08, 38.13], [-12.15, -2.5, 36.65], [-3.31, 0.97, 36.59], [-6.9, 0.5, 36.54], [-3.35, 4.09, 36.49], [-8.62, -1.31, 36.39], [-0.98, 0.54, 36.43], [-8.82, 8.67, 36.32], [-4.41, 7.06, 36.25], [-14.31, -1.7, 36.27], [-4.93, -0.78, 36.17], [-2.88, 10.14, 34.71], [-3.63, 2.52, 34.66], [-14.5, 7.4, 34.64], [-6.52, 8.94, 34.44], [-14.81, -0.24, 34.4], [-7.22, 1.64, 34.4], [-1.41, 1.84, 34.35], [-8.61, -0.37, 34.15], [-4.3, 8.26, 34.14], [-5.05, 0.64, 34.08], [-0.85, 0.3, 32.63], [-8.76, 8.76, 32.55], [-3.51, 3.78, 32.56], [-14.31, -1.61, 32.41], [-12.33, -2.88, 32.46], [-4.74, -1.01, 32.39], [-4.58, 6.72, 32.23], [-16.23, 6.54, 32.28], [-4.57, 9.8, 32.17], [-8.8, -1.71, 32.23], [-5.02, 0.7, 30.73], [-14.98, -0.27, 30.53], [-1.39, 1.41, 30.52], [-2.21, 7.48, 30.4], [-3.45, 2.64, 30.38], [-4.5, 8.21, 30.25], [-6.75, 8.97, 30.27], [-14.11, 7.45, 30.29], [-7.08, 1.67, 30.16], [-1.87, 4.49, 29.93], [-4.55, -0.49, 28.65], [-4.39, 6.55, 28.53], [-14.46, -1.51, 28.43], [-4.48, 9.93, 28.34], [-0.91, 0.48, 28.46], [-8.67, -1.55, 28.61], [-16.26, 6.71, 28.4], [-3.99, 1.82, 28.3], [-6.74, -0.55, 28.11], [-12.51, -2.75, 28.31], [-13.64, 4.52, 46.63], [-8.54, 7.06, 46.56], [-9.93, 5.2, 46.55], [-8.82, 0.32, 46.47], [-12.11, 6.24, 46.34], [-11.0, 0.65, 46.38], [-13.3, 1.1, 46.31], [-5.45, 3.65, 46.12], [-15.65, 5.49, 46.18], [-10.43, 8.08, 46.01], [-13.28, 3.04, 44.84], [-10.91, -0.87, 44.71], [-8.0, 6.11, 44.56], [-10.97, 2.15, 44.65], [-9.7, 4.26, 44.43], [-2.05, 6.17, 44.56], [-7.72, 3.02, 44.32], [-11.99, 5.13, 44.28], [-15.39, 3.96, 44.36], [-5.99, 4.81, 44.22], [-1.8, 4.53, 42.76], [-11.22, 0.64, 42.68], [-13.41, 1.77, 42.71], [-14.1, 7.05, 42.48], [-15.87, 5.37, 42.44], [-8.31, 7.28, 42.44], [-9.0, -0.04, 42.44], [-9.69, 5.27, 42.19], [-11.87, 6.39, 42.19], [-6.1, 6.3, 42.13], [-1.92, 5.93, 40.69], [-7.71, 3.09, 40.59], [-11.11, 1.84, 40.62], [-15.37, 4.0, 40.54], [-13.41, 2.71, 40.47], [-5.87, 4.61, 40.43], [-12.17, 4.81, 40.37], [-15.13, 0.91, 40.32], [-12.21, 7.93, 40.26], [-9.88, 3.9, 40.21], [-12.56, -1.18, 38.73], [-7.38, 1.54, 38.66], [-2.43, 7.05, 38.63], [-9.79, 5.65, 38.55], [-11.01, 0.7, 38.43], [-12.1, 6.32, 38.43], [-14.4, 7.01, 38.32], [-13.1, 1.86, 38.23], [-14.65, -0.14, 38.2], [-9.46, 2.57, 38.13], [-5.64, 5.01, 36.65], [-11.98, 4.72, 36.59], [-15.57, 4.25, 36.54], [-12.03, 7.85, 36.49], [-2.11, 6.2, 36.39], [-9.65, 4.29, 36.43], [-15.33, 1.16, 36.32], [-10.91, -0.45, 36.25], [-7.81, 5.81, 36.27], [-13.6, 2.98, 36.17], [-9.38, 2.63, 34.71], [-12.31, 6.28, 34.66], [-5.83, 3.65, 34.64], [-13.02, 1.43, 34.44], [-8.3, 7.27, 34.4], [-15.89, 5.39, 34.4], [-10.08, 5.59, 34.35], [-2.11, 7.14, 34.15], [-10.81, 0.75, 34.14], [-13.72, 4.4, 34.08], [-9.51, 4.02, 32.66], [-15.3, 1.21, 32.48], [-12.18, 7.54, 32.64], [-7.74, 5.88, 32.55], [-5.81, 4.61, 32.44], [-13.44, 2.72, 32.35], [-11.1, -0.82, 32.31], [-7.55, 2.74, 32.22], [-11.15, 2.27, 32.24], [-2.3, 5.81, 32.11], [-13.54, 4.41, 30.6], [-8.36, 7.23, 30.68], [-9.88, 5.29, 30.72], [-8.75, -0.02, 30.47], [-12.02, 6.31, 30.52], [-11.09, 0.72, 30.29], [-13.38, 1.41, 30.14], [-5.59, 3.75, 30.24], [-15.68, 5.38, 30.27], [-10.5, 8.15, 30.2], [-13.11, 3.29, 28.51], [-10.94, -1.01, 28.34], [-7.71, 6.16, 28.63], [-10.95, 2.65, 29.16], [-9.6, 4.34, 28.6], [-1.95, 6.13, 28.22], [-7.7, 2.92, 28.27], [-11.65, 5.47, 28.33], [-15.4, 3.93, 28.35], [-5.96, 4.66, 28.18]], "relaxed_positions_A": [[-10.84, 1.26, 7.13], [-13.01, 2.51, 7.75], [-13.0, 0.0, 9.59], [-10.84, 1.25, 11.33], [-13.01, 2.5, 12.15], [-10.84, 1.25, 14.05], [-13.01, 2.5, 14.87], [-13.01, 0.0, 16.65], [-10.84, 1.25, 18.43], [-13.01, 2.5, 19.25], [-10.84, 1.25, 21.15], [-13.01, 2.51, 22.07], [-13.01, -0.12, 23.63], [-10.6, 1.48, 25.51], [-12.95, 2.5, 25.35], [-13.01, 5.01, 7.13], [-15.18, 6.26, 7.75], [-15.17, 3.76, 9.59], [-13.01, 5.01, 11.33], [-15.17, 6.26, 12.15], [-13.01, 5.01, 14.05], [-15.17, 6.26, 14.87], [-15.17, 3.75, 16.65], [-13.01, 5.01, 18.43], [-15.17, 6.26, 19.25], [-13.01, 5.01, 21.15], [-15.18, 6.24, 21.96], [-15.46, 3.76, 23.82], [-13.45, 5.02, 25.52], [-15.75, 5.39, 27.01], [-6.51, 1.26, 7.13], [-8.67, 2.51, 7.75], [-8.67, 0.0, 9.59], [-6.5, 1.25, 11.33], [-8.67, 2.5, 12.15], [-6.5, 1.25, 14.05], [-8.67, 2.5, 14.87], [-8.67, 0.0, 16.65], [-6.5, 1.25, 18.43], [-8.67, 2.5, 19.25], [-6.5, 1.25, 21.15], [-8.65, 2.52, 21.94], [-8.64, 0.11, 23.7], [-6.26, 1.36, 25.33], [-8.29, 2.44, 26.44], [-8.67, 5.01, 7.13], [-10.84, 6.26, 7.75], [-10.84, 3.76, 9.59], [-8.67, 5.01, 11.33], [-10.84, 6.26, 12.15], [-8.67, 5.01, 14.05], [-10.84, 6.26, 14.87], [-10.84, 3.75, 16.65], [-8.67, 5.01, 18.43], [-10.84, 6.26, 19.25], [-8.67, 5.01, 21.15], [-10.85, 6.27, 21.97], [-10.68, 3.84, 23.68], [-8.86, 5.05, 25.62], [-11.43, 6.12, 26.53], [-10.84, 8.77, 7.13], [-10.84, -1.25, 7.75], [-13.0, 7.51, 9.59], [-10.84, 8.76, 11.33], [-10.84, -1.25, 12.15], [-10.84, 8.76, 14.05], [-10.84, -1.25, 14.87], [-13.01, 7.51, 16.65], [-10.84, 8.76, 18.43], [-10.84, -1.25, 19.25], [-10.84, 8.76, 21.15], [-10.81, -1.26, 21.97], [-13.07, 7.47, 23.79], [-10.82, 8.65, 25.8], [-10.97, -0.86, 26.35], [-2.17, 1.26, 7.13], [-4.34, 2.51, 7.75], [-4.33, 0.0, 9.59], [-2.17, 1.25, 11.33], [-4.34, 2.5, 12.15], [-2.17, 1.25, 14.05], [-4.34, 2.5, 14.87], [-4.34, 0.0, 16.65], [-2.17, 1.25, 18.43], [-4.34, 2.5, 19.25], [-2.17, 1.25, 21.15], [-4.31, 2.52, 21.96], [-4.26, 0.06, 23.7], [-1.84, 1.23, 25.51], [-3.97, 2.25, 26.55], [-4.34, 5.01, 7.13], [-6.5, 6.26, 7.75], [-6.5, 3.76, 9.59], [-4.34, 5.01, 11.33], [-6.5, 6.26, 12.15], [-4.34, 5.01, 14.05], [-6.5, 6.26, 14.87], [-6.5, 3.75, 16.65], [-4.34, 5.01, 18.43], [-6.5, 6.26, 19.25], [-4.34, 5.01, 21.15], [-6.52, 6.26, 21.98], [-6.39, 3.85, 23.84], [-4.24, 4.81, 25.75], [-8.28, 7.15, 26.95], [-6.51, 8.77, 7.13], [-6.5, -1.25, 7.75], [-8.67, 7.51, 9.59], [-6.5, 8.76, 11.33], [-6.5, -1.25, 12.15], [-6.5, 8.76, 14.05], [-6.5, -1.25, 14.87], [-8.67, 7.51, 16.65], [-6.5, 8.76, 18.43], [-6.5, -1.25, 19.25], [-6.5, 8.76, 21.15], [-6.5, -1.26, 21.99], [-8.71, 7.48, 23.72], [-6.64, 8.78, 25.76], [-6.63, -0.94, 26.25], [-13.01, -2.5, 7.13], [-15.18, -1.25, 7.75], [-15.17, -3.75, 9.59], [-13.01, -2.5, 11.33], [-15.17, -1.25, 12.15], [-13.01, -2.5, 14.05], [-15.17, -1.25, 14.87], [0.0, 0.0, 16.65], [-13.01, -2.5, 18.43], [-15.17, -1.25, 19.25], [-13.01, -2.5, 21.15], [-15.18, -1.25, 21.96], [-17.23, 7.45, 23.83], [-12.88, -2.42, 25.42], [-14.81, -1.0, 26.48], [-15.18, 1.26, 7.13], [-2.17, 6.26, 7.75], [-2.16, 3.76, 9.59], [-15.17, 1.25, 11.33], [-2.17, 6.26, 12.15], [-15.17, 1.25, 14.05], [-2.17, 6.26, 14.87], [-2.17, 3.75, 16.65], [-15.17, 1.25, 18.43], [-2.17, 6.26, 19.25], [-15.17, 1.25, 21.15], [-2.19, 6.24, 21.95], [-2.08, 3.81, 23.93], [-15.17, 1.4, 25.82], [-4.63, 7.24, 26.74], [-2.17, 8.77, 7.13], [-4.34, 10.02, 7.75], [-4.33, 7.51, 9.59], [-2.17, 8.76, 11.33], [-4.34, 10.01, 12.15], [-2.17, 8.76, 14.05], [-4.34, 10.01, 14.87], [-4.34, 7.51, 16.65], [-2.17, 8.76, 18.43], [-4.34, 10.01, 19.25], [-2.17, 8.76, 21.15], [-4.33, 10.0, 21.98], [-4.35, 7.42, 23.6], [-2.54, 8.45, 25.57], [-4.39, 10.02, 26.29], [-5.01, 0.78, 46.72], [-15.09, -0.43, 46.65], [-1.31, 1.45, 46.64], [-2.36, 7.84, 46.57], [-3.49, 2.49, 46.44], [-4.55, 8.17, 46.47], [-6.85, 8.62, 46.41], [-14.16, 7.42, 46.22], [-7.03, 1.74, 46.28], [-1.81, 4.34, 46.1], [-4.66, -0.7, 44.94], [-4.46, 6.65, 44.8], [-14.55, -1.39, 44.65], [-4.51, 9.67, 44.75], [-1.08, 0.52, 44.52], [-8.6, -1.33, 44.66], [-16.44, 6.79, 44.42], [-3.37, 1.39, 44.37], [-6.77, 0.22, 44.46], [-12.54, -2.68, 44.32], [-10.52, 8.3, 42.86], [-4.77, 8.16, 42.78], [-6.96, 9.29, 42.81], [-5.48, 3.31, 42.57], [-7.25, 1.63, 42.54], [-14.86, -0.22, 42.53], [-2.54, 7.48, 42.54], [-1.07, 1.53, 42.28], [-3.25, 2.64, 42.29], [-12.66, -1.2, 42.23], [-8.48, -1.57, 40.79], [-16.43, 6.86, 40.69], [-4.66, 9.36, 40.71], [-6.75, 0.25, 40.64], [-4.79, -1.04, 40.57], [-12.42, -2.88, 40.53], [-3.54, 1.07, 40.47], [-8.67, 8.43, 40.42], [-3.58, 4.19, 40.36], [-1.26, 0.16, 40.3], [-6.11, 6.34, 38.83], [-16.1, 5.31, 38.76], [-8.98, -0.45, 38.72], [-1.17, 1.9, 38.64], [-4.56, 8.22, 38.52], [-3.47, 2.58, 38.53], [-5.78, 3.27, 38.41], [-6.64, 9.38, 38.33], [-8.19, 7.38, 38.3], [-3.01, 10.09, 38.22], [-12.19, -2.49, 36.75], [-3.36, 0.98, 36.69], [-6.95, 0.51, 36.64], [-3.4, 4.11, 36.59], [-8.66, -1.29, 36.49], [-1.03, 0.55, 36.52], [-8.87, 8.68, 36.41], [-4.46, 7.07, 36.34], [-14.36, -1.68, 36.36], [-4.98, -0.77, 36.26], [-2.93, 10.15, 34.8], [-3.68, 2.53, 34.75], [-14.55, 7.41, 34.74], [-6.57, 8.95, 34.54], [-14.86, -0.23, 34.49], [-7.27, 1.65, 34.49], [-1.46, 1.85, 34.45], [-8.66, -0.36, 34.24], [-4.35, 8.27, 34.23], [-5.1, 0.66, 34.18], [-0.88, 0.32, 32.71], [-8.82, 8.77, 32.64], [-3.57, 3.76, 32.63], [-14.35, -1.6, 32.52], [-12.38, -2.88, 32.54], [-4.78, -1.0, 32.46], [-4.63, 6.71, 32.33], [-16.27, 6.55, 32.37], [-4.63, 9.82, 32.26], [-8.86, -1.7, 32.31], [-5.07, 0.71, 30.74], [-15.04, -0.27, 30.61], [-1.42, 1.46, 30.65], [-2.27, 7.49, 30.5], [-3.5, 2.64, 30.42], [-4.53, 8.21, 30.33], [-6.8, 8.95, 30.37], [-14.18, 7.47, 30.36], [-7.14, 1.67, 30.18], [-1.93, 4.5, 30.0], [-4.57, -0.59, 28.73], [-4.47, 6.59, 28.59], [-14.55, -1.48, 28.47], [-4.5, 9.89, 28.39], [-1.09, 0.59, 28.49], [-8.73, -1.54, 28.68], [-16.34, 6.75, 28.43], [-3.52, 1.55, 28.37], [-6.8, -0.49, 28.2], [-12.62, -2.74, 28.36], [-13.69, 4.53, 46.72], [-8.59, 7.08, 46.65], [-9.98, 5.21, 46.64], [-8.86, 0.33, 46.57], [-12.16, 6.25, 46.44], [-11.05, 0.66, 46.47], [-13.35, 1.12, 46.41], [-5.49, 3.67, 46.22], [-15.7, 5.5, 46.28], [-10.48, 8.1, 46.1], [-13.33, 3.05, 44.94], [-10.96, -0.86, 44.8], [-8.05, 6.12, 44.65], [-11.02, 2.16, 44.75], [-9.75, 4.27, 44.52], [-2.1, 6.18, 44.66], [-7.77, 3.03, 44.42], [-12.04, 5.14, 44.37], [-15.44, 3.97, 44.46], [-6.04, 4.83, 44.32], [-1.85, 4.54, 42.86], [-11.27, 0.65, 42.78], [-13.46, 1.78, 42.81], [-14.15, 7.06, 42.57], [-15.92, 5.38, 42.54], [-8.36, 7.29, 42.53], [-9.05, -0.03, 42.54], [-9.74, 5.28, 42.28], [-11.92, 6.4, 42.29], [-6.15, 6.31, 42.23], [-1.97, 5.94, 40.79], [-7.76, 3.1, 40.69], [-11.16, 1.85, 40.71], [-15.42, 4.01, 40.64], [-13.46, 2.72, 40.57], [-5.92, 4.62, 40.53], [-12.22, 4.82, 40.47], [-15.18, 0.92, 40.42], [-12.25, 7.94, 40.36], [-9.93, 3.91, 40.3], [-12.61, -1.16, 38.83], [-7.43, 1.55, 38.76], [-2.48, 7.06, 38.72], [-9.84, 5.66, 38.64], [-11.06, 0.71, 38.52], [-12.15, 6.34, 38.53], [-14.45, 7.02, 38.41], [-13.15, 1.87, 38.33], [-14.69, -0.13, 38.3], [-9.51, 2.59, 38.22], [-5.69, 5.02, 36.75], [-12.03, 4.74, 36.69], [-15.62, 4.26, 36.64], [-12.07, 7.86, 36.59], [-2.16, 6.21, 36.49], [-9.7, 4.3, 36.52], [-15.38, 1.17, 36.41], [-10.96, -0.44, 36.34], [-7.86, 5.83, 36.36], [-13.65, 2.99, 36.26], [-9.43, 2.64, 34.8], [-12.35, 6.29, 34.75], [-5.88, 3.66, 34.74], [-13.07, 1.44, 34.54], [-8.35, 7.28, 34.49], [-15.94, 5.41, 34.49], [-10.13, 5.61, 34.45], [-2.16, 7.15, 34.24], [-10.86, 0.76, 34.23], [-13.77, 4.41, 34.18], [-9.54, 4.02, 32.74], [-15.36, 1.22, 32.57], [-12.23, 7.55, 32.73], [-7.79, 5.87, 32.64], [-5.86, 4.59, 32.48], [-13.49, 2.72, 32.43], [-11.14, -0.8, 32.4], [-7.58, 2.73, 32.29], [-11.2, 2.28, 32.33], [-2.36, 5.82, 32.18], [-13.64, 4.43, 30.69], [-8.44, 7.23, 30.78], [-9.96, 5.28, 30.8], [-8.81, -0.01, 30.54], [-12.1, 6.31, 30.59], [-11.15, 0.73, 30.36], [-13.44, 1.41, 30.25], [-5.63, 3.75, 30.2], [-15.77, 5.43, 30.3], [-10.57, 8.17, 30.29], [-13.22, 3.28, 28.6], [-10.99, -0.98, 28.4], [-7.88, 6.26, 28.67], [-11.04, 2.64, 29.2], [-9.7, 4.36, 28.65], [-2.02, 6.13, 28.25], [-7.79, 2.94, 28.33], [-11.74, 5.49, 28.39], [-15.48, 3.96, 28.4], [-6.12, 4.78, 28.18]], "largest_force_eV_per_A": 0.119}, "notes_on_the_results": {"warnings": ["The joined cell has rearranged, moving an atom of Mg in CaMg₂As₂ by 2.7 Å, and another search could end elsewhere."]}, "run_times": ["structure search with the learned potential PET-MAD and D3 (365 atoms): 600 s on 16 vCPUs (Intel Xeon).", "r²SCAN+rVV10 potentials and edges of a bulk crystal in our DFT code, 2 runs (5 to 40 atoms): 8 to 14 s each on 16 vCPUs (AMD EPYC).", "HSE06 band edges of a bulk crystal in our DFT code (5 atoms): 8 s on 16 vCPUs (AMD EPYC).", "HSE06 band edges of a bulk crystal in our DFT code (40 atoms): 18 s on 60 vCPUs (AMD EPYC).", "r²SCAN+rVV10 relaxation of a slab in our DFT code, 2 runs (365 atoms): 2,340 to 3,106 s each on 60 vCPUs (AMD EPYC, Intel Xeon).", "r²SCAN+rVV10 single point of a slab in our DFT code, 2 runs (365 atoms): 534 to 869 s each on 60 vCPUs (AMD EPYC, Intel Xeon).", "r²SCAN+rVV10 relaxation of a slab in our DFT code, 3 runs (165 to 200 atoms): 213 to 626 s each on 16 vCPUs (AMD EPYC).", "r²SCAN+rVV10 single point of a slab in our DFT code, 3 runs (165 to 200 atoms): 163 to 379 s each on 16 vCPUs (AMD EPYC, Intel Xeon)."]}